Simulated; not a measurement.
{"material": "amorphous Al₆₃Si₂₃Sr₁₄ oxide", "family": "silicate, aluminate and oxynitride glasses", "design": {"Al": 63, "Mg": 0, "Sr": 14, "La": 0, "Y": 0, "Sc": 0, "Ta": 0, "Ti": 0, "nitrogen": 0}, "nominal_atomic_percent": {"Al": 24.75, "Si": 9.04, "Sr": 5.5, "O": 60.71}, "method": "One small cell of this glass, which a learned potential quenched from the melt. r²SCAN in the DFT code relaxed the atoms without spin, in a cell whose volume the potential had set, and HSE06 was run on the result. A gap lies between a cell's highest filled and lowest empty levels at Γ, so tail and defect states count. The formation energy is from the elements' crystals and O₂ and N₂ molecules, with no correction. The quench is many orders of magnitude faster than any real melt's, and the glass has no hydrogen or pores, so a deposited film may be denser or lighter. This composition may crystallise or unmix when it is really melted.", "check_against_measurements": "None of these values has been checked against measurements.", "atoms_in_the_cell": {"Al": 20, "O": 50, "Si": 8, "Sr": 4}, "shows_crystalline_order": false, "formation_energy_ev_per_atom": -3.115, "r2scan_gap_ev": 4.285, "hse06_gap_ev": 5.37, "relaxation": {"converged": true, "steps": 10, "energy_change_ev": -0.083, "largest_force_left_ev_per_angstrom": 0.019}, "structure_from_the_learned_potential": {"cubic_cell_side_angstrom": 10.26, "positions_angstrom": {"Al": [[9.5, 9.655, 8.028], [5.225, 2.483, 3.65], [6.378, 9.119, 7.995], [3.345, 0.734, 1.072], [2.708, 9.083, 6.158], [3.177, 6.201, 4.396], [2.616, 4.908, 8.63], [4.086, 7.723, 8.682], [2.899, 7.826, 1.655], [0.052, 6.478, 6.783], [1.414, 7.543, 8.866], [7.762, 1.367, 5.819], [0.089, 6.556, 1.46], [8.979, 10.129, 3.022], [6.474, 3.633, 9.096], [0.808, 7.924, 4.145], [5.575, 9.135, 0.764], [5.932, 5.457, 4.537], [5.45, 5.91, 7.229], [0.204, 0.642, 5.167]], "O": [[5.177, 8.998, 9.325], [6.824, 6.622, 3.672], [0.572, 2.604, 0.221], [5.65, 7.64, 7.413], [2.055, 3.098, 2.346], [3.582, 2.335, 4.293], [6.69, 5.033, 6.129], [8.399, 3.123, 5.627], [2.903, 7.491, 10.14], [3.656, 6.614, 2.705], [8.637, 6.669, 1.762], [0.252, 7.159, 10.127], [4.251, 9.737, 5.617], [1.656, 0.382, 1.265], [6.494, 0.223, 6.87], [2.436, 4.576, 0.131], [3.966, 9.343, 1.553], [0.152, 9.532, 3.919], [4.594, 1.893, 1.78], [9.4, 0.901, 1.658], [2.234, 4.69, 4.447], [10.182, 6.8, 5.107], [7.775, 8.946, 2.819], [4.019, 5.915, 8.331], [2.405, 7.764, 4.939], [3.338, 1.248, 9.672], [5.97, 1.713, 5.153], [0.223, 4.805, 1.617], [6.28, 7.558, 1.184], [2.714, 8.375, 7.792], [2.432, 3.257, 8.036], [6.82, 2.007, 2.804], [0.864, 2.304, 4.592], [5.5, 4.212, 3.433], [7.973, 9.023, 8.589], [8.722, 0.962, 4.366], [9.133, 5.214, 7.255], [1.218, 7.548, 2.407], [1.439, 10.243, 6.177], [0.009, 8.061, 7.697], [4.553, 5.979, 5.5], [4.791, 3.315, 8.965], [9.232, 0.653, 6.742], [6.455, 0.366, 0.686], [6.719, 3.118, 0.483], [4.182, 1.531, 7.184], [10.245, 0.38, 9.33], [1.363, 5.928, 7.924], [6.507, 5.326, 8.694], [7.681, 3.094, 7.955]], "Si": [[1.36, 3.799, 1.065], [0.343, 0.961, 0.562], [2.205, 3.112, 4.023], [6.231, 1.802, 1.332], [7.962, 4.202, 6.755], [3.672, 2.27, 8.503], [5.07, 0.731, 6.135], [7.385, 7.448, 2.435]], "Sr": [[0.109, 2.559, 7.9], [4.785, 5.059, 1.198], [8.197, 6.836, 9.455], [8.98, 3.152, 3.17]]}}, "structure_relaxed_by_dft": {"cubic_cell_side_angstrom": 10.26, "positions_angstrom": {"Al": [[9.493, 9.648, 8.04], [5.245, 2.444, 3.674], [6.391, 9.108, 8.018], [3.327, 0.751, 1.052], [2.72, 9.114, 6.145], [3.182, 6.225, 4.391], [2.589, 4.911, 8.563], [4.085, 7.724, 8.674], [2.927, 7.824, 1.647], [0.025, 6.497, 6.746], [1.41, 7.542, 8.835], [7.796, 1.36, 5.844], [0.111, 6.577, 1.446], [8.949, 10.13, 3.051], [6.466, 3.635, 9.127], [0.803, 7.921, 4.123], [5.575, 9.152, 0.762], [5.919, 5.443, 4.54], [5.452, 5.909, 7.242], [0.255, 0.664, 5.115]], "O": [[5.161, 9.013, 9.325], [6.86, 6.551, 3.655], [0.515, 2.597, 0.247], [5.654, 7.633, 7.438], [2.139, 3.185, 2.281], [3.58, 2.287, 4.249], [6.667, 4.997, 6.146], [8.422, 3.128, 5.647], [2.902, 7.487, 10.128], [3.679, 6.594, 2.691], [8.679, 6.78, 1.785], [0.247, 7.135, 10.094], [4.287, 9.745, 5.649], [1.642, 0.408, 1.321], [6.533, 0.212, 6.889], [2.332, 4.58, 0.05], [3.965, 9.364, 1.542], [0.152, 9.532, 3.909], [4.602, 1.922, 1.714], [9.368, 0.866, 1.66], [2.282, 4.686, 4.427], [10.154, 6.794, 5.062], [7.711, 8.972, 2.933], [3.999, 5.909, 8.306], [2.392, 7.786, 4.928], [3.225, 1.237, 9.64], [5.996, 1.713, 5.181], [0.19, 4.811, 1.63], [6.318, 7.614, 1.204], [2.717, 8.375, 7.772], [2.457, 3.251, 7.977], [6.807, 1.957, 2.812], [0.88, 2.316, 4.491], [5.504, 4.167, 3.466], [7.981, 9.011, 8.622], [8.755, 0.991, 4.382], [9.104, 5.237, 7.248], [1.247, 7.542, 2.397], [1.495, 0.063, 6.155], [0.023, 8.081, 7.669], [4.555, 6.0, 5.497], [4.771, 3.291, 9.095], [9.26, 0.653, 6.759], [6.464, 0.376, 0.652], [6.784, 3.113, 0.507], [4.272, 1.549, 7.227], [0.003, 0.353, 9.356], [1.35, 5.936, 7.864], [6.482, 5.322, 8.722], [7.663, 3.095, 7.965]], "Si": [[1.312, 3.813, 1.041], [0.323, 0.945, 0.589], [2.232, 3.122, 3.977], [6.243, 1.798, 1.32], [7.957, 4.198, 6.769], [3.669, 2.271, 8.517], [5.118, 0.726, 6.162], [7.385, 7.477, 2.472]], "Sr": [[0.15, 2.503, 7.914], [4.593, 4.825, 1.259], [8.161, 6.825, 9.517], [8.944, 3.189, 3.182]]}}, "run_times": ["a learned potential's quench at 7 K/ps in LAMMPS, 4 melts to a run, 4 runs (397 to 402 atoms): 3,477 to 3,517 s each on 4 vCPUs (AMD EPYC).", "a learned potential's quench of 6 small cells in LAMMPS (79 atoms): 231 s on 4 vCPUs (AMD EPYC).", "r²SCAN relaxation, 6 runs (79 to 82 atoms): 19 to 136 s each on 16 vCPUs (AMD EPYC, Intel Xeon).", "r²SCAN single point, 6 runs (79 to 82 atoms): 5 to 24 s each on 16 vCPUs (AMD EPYC, Intel Xeon).", "HSE06 single point, 6 runs (79 to 82 atoms): 10 to 67 s each on 16 vCPUs (AMD EPYC, Intel Xeon)."]}